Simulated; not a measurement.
{"film": "amorphous InGaZnO₄", "defect": "one F in place of an O", "series": "F atoms in place of O in amorphous InGaZnO₄, from site to site", "method": "Plane-wave PAW DFT in our DFT code, at the one k-point (¼, ¼, ¼) and at the film's own fixed lattice. r²SCAN found the structures, with the middle of a smooth cutoff at 330 eV in the searches and then at 540 eV. HSE06, DD-PBE0 and HISS are single points at those structures, at 510 eV. DD-PBE0 has 1/ε∞ = 0.276 of exact exchange, by the film's calculated ε∞, and HISS is a double range-separated hybrid. An even number of electrons was relaxed without spin, and then tested for a lower magnetic state in r²SCAN, but not in the hybrids. \"HSE06, relaxed\" is no single point, but has each structure converged again in HSE06. At each charge DFT relaxed starting structures about the site. Where a first round of those gave a form of the wanted sort, with an even number of electrons, a learned potential proposed more. The lowest form of that sort was taken, which needn't be the lowest in the cell. Where hops were searched, it then settled, step by step, into any lower minimum that it reaches with its charge kept, either over less than 0.2 eV or, if that minimum is no hop away, by a way no higher than its lowest hop. The film wasn't annealed about it. At +1 it's the ion F⁻ at the chosen O's site, or within 2.5 Å of it. At −1, r²SCAN searched for a form that traps two further electrons on metals, of which one lies within 4.2 Å of that site or of the ion. Where there is none, or the level (+1/−1) lies over the conduction edge, it's a shallow donor as far as this search shows, and any such trap is at most metastable. Its starts had the ion at or beside its site, so that form and level are for an ion that has had no time to diffuse away. Parting into a neutral vacancy and a distant ion is often lower, and is estimated apart, where both were calculated. That adds the vacancy's formation energy to that of the added ion that is its cell's lowest in r²SCAN, with no interaction or barrier. Charge 0 wasn't searched, since all three traps of one electron that we tested gave it to the band in a larger cell. A hop moves the defect by over 1.5 Å, or changes which anions are bonded to each other. It keeps its charge all the way, and in r²SCAN has a barrier back of at least 0.15 eV. Ways on which the charge leaves for a band weren't aimed at, and don't count. A move of under 2.5 Å counts only if the ion both loses a metal and gains one. Changing places with an O was hardly searched. A hop may only cross the void that it's in, and leaving that can take several times as much, so the lowest doesn't show how mobile it is. Its hops were aimed at places between the film's atoms. Most leave its own site vacant, though an O may move in. Those by way of a second vacancy, which may be far lower, weren't searched. A hop's barrier is r²SCAN's highest saddle over the start, with no zero-point energy or correction for images. Where it has several, those within 0.1 eV of that one were tested too, and some lower ones, as where its prefactor is large. Its rate adds the waiting time over any of them that lengthens the wait by a quarter or more in some method. An untested one may still be the slowest. A rate is along that one way, and counts no time in any minimum but the start. A hop's end may fall further. A single hop may be undone, so these aren't the activation energies of diffusion. Climbing-image nudged elastic bands (NEBs) ran towards the likeliest neighbouring minima. A saddle was sought at each hump, and any that converged was relaxed down both sides, until saddles, or NEBs with no hump, joined the two ends, or a few rounds had run. The lowest hops found are given, with each sort of end in turn. Rates are from harmonic transition-state theory with quantum modes and no thermal expansion, times Skodje and Truhlar's tunnelling factor for a parabolic barrier. A prefactor is one saddle's rate divided by exp(−barrier/kT), so it includes the zero-point energy, which the barrier leaves out. Every method's rate has r²SCAN's prefactor, in which any other mode within 15 cm⁻¹ of zero counts as 15. The modes are the whole cell's, at the lower cutoff. Structures and charges are r²SCAN's. A way that was still unjoined after a few rounds of NEBs was dropped, unless those put it under every joined hop, in which case more were run. In, Ga and Zn count as bonded to O, F or N within 2.65, 2.35 and 2.5 Å, and to Cl within 0.35 more. Two anions are bonded within 2.1 Å, or 2.3 with Cl. A metal's count of O leaves out an added O₂. Its bond to O is broken or made if it passes that length by 0.15 Å on both sides.", "film's_making": "The film is modelled by 8 cubic, periodic and stoichiometric cells of 168 atoms, with no surface and no hydrogen of their own. A learned potential cooled each from a melt, at 10 K/ps from 1,900 to 700 K, at no pressure. r²SCAN relaxed the cells to zero pressure, though a cube keeps a shear stress of about 1 GPa, and aged them: it put a vacancy (neutral, and +2) or a proton at each O, or a hydride beside each metal atom, relaxed, undid that and relaxed again, and kept any form that was over 0.04 eV lower with no O–O or metal–metal bond. A wider search can still find lower ones. A sputtered or ALD film isn't made so, and its structure may differ.", "known_errors": "At 14 sites of seven such defects in two compositions, r²SCAN's search was repeated with about twice the starts and paths. Two, of F and Cl in an O's place, found lower starts and hadn't ended. Of the others' 14 lowest barriers, eight stayed within 0.05 eV, and six fell, by 3 to 23%, so a lower hop is often missed. Converged again in cells four times as large, in r²SCAN at the lower cutoff, 13 barriers moved by 0.06 eV (root mean square; 4% of their mean), and one of them by about 20%. Another, which moves 26 atoms, didn't converge there. At the same structures, 94 r²SCAN barriers, none of them O₂'s, differed in VASP by 0.05 eV (root mean square; 4% of their mean), and the oxide ion's by 9%. Against the RPA at the same structures, 131 barriers of F, Cl, N₂ and the oxide ion differed by 8% in r²SCAN, 4% in HSE06, 5% in DD-PBE0 and 14% in HISS (root mean squares, over their mean of 1.3 eV). These defects' prefactors weren't tested, and nor was the harmonic approximation.", "lab_check": "We know of no measured barrier or rate that is surely this defect's, so these values are unchecked.", "cell": {"atoms": "In24 Ga24 Zn24 O96", "side_Å": 12.75, "film's_density_g/cm³": 5.84}, "site": "cell 6, site 132 (GaZn3), an O that was chosen at random, apart from its cell's others", "charges": [{"charge": "+1", "start": {"it_is": "a fluoride ion", "its_anions": [{"atom": "F", "its_metals_(and_how_many_O_each_has)": "Ga at 1.97 Å (4 O), Zn at 1.98 Å (3 O)", "Bader_charge_e": -0.79}]}, "search": "18 relaxations at neighbouring places, 13 NEBs and 19 saddles, some of which may be the same", "hops": [{"hop": "F moves to another place", "its_move_Å": 2.27, "its_metals": {"kept": "none", "lost": "GaZn", "gained": "InZn3"}, "from_its_site_at_the_start_and_the_end_Å": [0.1, 2.2], "an_O_ends_within_1_Å_of_where_it_was": true, "saddles_on_the_way": 1, "film's_change": {"furthest_move": "O by 2.66 Å", "move_over_0.5_Å": "3 O, 1 F, 1 Ga and 2 Zn", "bonds_broken": "1 Ga–O and 3 Zn–O", "bonds_made": "1 Ga–O and 5 Zn–O"}, "saddle": {"its_unstable_mode_moves_most": "Ga", "its_anions": [{"atom": "F", "its_metals_(and_how_many_O_each_has)": "Zn at 2.12 Å (4 O), Ga at 2.12 Å (4 O), Zn at 2.12 Å (4 O)", "Bader_charge_e": -0.81}], "atoms_within_3.5_Å_of_the_moving_F_xyz": "F 0.00 0.00 0.00; Zn 0.70 -1.78 0.92; Ga -1.08 1.45 1.10; Zn -1.07 0.60 -1.73; O -2.40 0.82 -0.13; O 0.62 1.35 2.14; O 2.45 -0.69 0.82; Ga 2.18 1.14 1.10; Zn -2.78 -1.03 -0.07; O 0.26 2.02 -2.17; O 0.49 -2.88 -0.73; Zn 1.90 0.87 -2.19; O -0.28 -1.61 2.58; O 2.38 1.87 -0.57; O -0.61 3.06 0.24; O -1.12 -0.98 -2.79; O -2.11 0.84 2.55; O 2.35 -0.95 -2.41", "imaginary_wavenumber_cm⁻¹": 92}, "end": {"it_is": "a fluoride ion", "its_anions": [{"atom": "F", "its_metals_(and_how_many_O_each_has)": "Zn at 2.00 Å (4 O), Zn at 2.08 Å (4 O), Zn at 2.19 Å (4 O), In at 2.28 Å (5 O)", "Bader_charge_e": -0.8}]}, "end_over_the_start_eV": {"r²SCAN": -0.28, "HSE06": -0.18, "DD-PBE0": -0.18, "HISS": -0.12, "HSE06, relaxed": -0.19}, "barrier_eV": {"r²SCAN": 0.62, "HSE06": 0.68, "DD-PBE0": 0.69, "HISS": 0.8, "HSE06, relaxed": 0.67}, "barrier's_range_across_methods": {"eV": 0.17, "percent_of_their_mean": 25}, "repeats": [{"method": "Exact exchange with RPA correlation in our DFT code, on r²SCAN's orbitals, with a screening cutoff of 200 eV and at the same k-point and structures. The program warns of so coarse a mesh, but in one InGaZnO₄ cell a 2×2×2 one moved a level and two barriers of vacancies or H by under 0.01 eV (about 1% of a barrier).", "barrier_eV": 0.63}], "zero-point_change_eV": -0.02, "rates": {"100 °C": {"prefactor_THz": 4.8, "log10_of_the_rate_per_second": {"r²SCAN": 4.2, "HSE06": 3.5, "DD-PBE0": 3.4, "HISS": 1.9, "HSE06, relaxed": 3.6}, "range_in_decades": 2.3}, "250 °C": {"prefactor_THz": 4.5, "log10_of_the_rate_per_second": {"r²SCAN": 6.6, "HSE06": 6.1, "DD-PBE0": 6.0, "HISS": 5.0, "HSE06, relaxed": 6.2}, "range_in_decades": 1.7}, "400 °C": {"prefactor_THz": 4.3, "log10_of_the_rate_per_second": {"r²SCAN": 8.0, "HSE06": 7.6, "DD-PBE0": 7.5, "HISS": 6.7, "HSE06, relaxed": 7.6}, "range_in_decades": 1.3}}}], "barriers_of_the_other_hops_that_were_found,_in_r²SCAN_at_the_lower_cutoff_eV": [2.67, 2.71, 3.61], "notes": ["r²SCAN's search also met a minimum 1.23 eV under the start, with the defect 3.2 Å away and 5 of the atoms moved by over 0.5 Å."]}], "note_on_the_runs": "A run of rough relaxations has up to four, with the time of all and the steps of the longest.", "run_times": ["rough r²SCAN relaxations of a search, in our DFT code, 5 runs (168 atoms): 564 to 2,174 s each on 4 vCPUs (AMD EPYC, Intel Xeon).", "rough r²SCAN bands, with their saddles and descents, in our DFT code, 13 runs (168 atoms): 190 to 7,924 s each on 4 vCPUs (AMD EPYC, Intel Xeon).", "r²SCAN saddle search and single point, in our DFT code (168 atoms): 642 s on 8 vCPUs (Intel Xeon).", "single points in HSE06, DD-PBE0, HISS, with the search for lower states, in our DFT code, 2 runs (168 atoms): 46 to 75 s each on one H100.", "HSE06 saddle search and single point, in our DFT code (168 atoms): 30 s on one H100.", "r²SCAN relaxation and single point, in our DFT code (168 atoms): 547 s on 8 vCPUs (Intel Xeon).", "HSE06 relaxation and single point, in our DFT code (168 atoms): 25 s on one H100.", "the whole cell's rough r²SCAN force constants, by finite differences, in our DFT code, 2 runs (168 atoms): 225 to 230 s each on one H100.", "single point with r²SCAN, then the RPA, in our DFT code, 2 runs (168 atoms): 88 to 90 s each on one H100."]}